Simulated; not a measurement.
{"formula": "Ca2SnSe4", "space_group": "Pnma", "property": "Bader charges", "method": {"name": "r²SCAN+rVV10, with Bader's analysis of the density", "program": "our DFT code", "known_error": "In our tests on over 100 crystals, our DFT code's and VASP's mean charges of an element differed by 0.01 e in the median, and by about 0.3 e at most, in perchlorates, where our DFT code's match a calculation with all the electrons."}, "notes": ["A Bader charge is not an oxidation state: in a salt it's usually smaller, and in an alloy it also counts how the atoms share the space.", "Our own script averages the atoms' charges, and gives any maximum of the density on a bond between two like atoms of a non-metal or metalloid to those atoms.", "The values leave out spin–orbit coupling.", "The remaining notes are on the crystal's structure and ground state.", "The gap in r²SCAN+rVV10 is typically 20 to 30% too narrow, by our tests.", "With spin–orbit coupling a gap in r²SCAN+rVV10 is usually too narrow, so it needn't be nearer the real one than the gap without."], "caution": "The crystal's structure or ground state is in some doubt; see the notes after the results.", "structure": {"cell": {"a": 14.447, "b": 8.51, "c": 6.826}, "sites": [["Ca", "4a", 0, 0, 0], ["Ca", "4c", 0.2292, 0.25, 0.4889], ["Sn", "4c", 0.4084, 0.25, 0.9095], ["Se", "4c", 0.0688, 0.25, 0.7446], ["Se", "4c", 0.4072, 0.25, 0.2755], ["Se", "8d", 0.1709, 0.519, 0.2432]], "relaxed_in": "r²SCAN+rVV10", "starting_structure": "a guess, made by putting other elements into another crystal's structure, and relaxing or resizing it with learned potentials"}, "values": {"mean_charges_e": {"Ca": 1.52, "Sn": 1.31, "Se": -1.09}, "mean_basin_volumes_Å3": {"Ca": 14.2, "Sn": 21.3, "Se": 40.0}}, "ground_state": {"method": "r²SCAN+rVV10", "program": "our DFT code", "energy_above_hull_meV_per_atom": 37, "magnetic_order": "none"}, "notes_on_the_results": {"notes": ["The remaining notes are on the crystal's structure and ground state.", "The ground state's band edges weren't searched for again with spin–orbit coupling, so its gap with that may be too wide."]}, "run_times": {"this_property": ["Our DFT code, r²SCAN+rVV10 single point with Bader charges (28 atoms, 48 k-points): 29 s on 16 vCPUs (AMD EPYC)."]}}